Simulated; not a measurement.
{"material": "Pmc2₁ ScAlN₂(110) [wurtzite (10-10)] on F-43m InAs(110)", "family": "junctions of semiconductors and insulators", "design": {"substrate": "InAs", "film": "ScAlN2", "fit": 1}, "method": "One abrupt interface between two stoichiometric slabs in vacuum, at 0 K, with the film strained to the substrate. Indices are on the axes of each space group's standard setting. Each crystal was relaxed beforehand in r²SCAN+rVV10 in VASP. The learned potential PET-MAD ranked its faces and endings, and with D3 chose the arrangement, and but for magnetic metals and some other magnets set the film's thinning and inner displacements and each slab's far face, which DFT holds as they are. r²SCAN+rVV10 in our DFT code (PAW, 480 eV, dipole correction) relaxed up to 6 Å on each side of the interface, and the same atoms of each slab alone, for up to three pairs of endings. The values are those of the pair with the highest work of separation less the cost of its two cuts, which is the potential's less what the bare slabs gain in DFT. Band edges are those of the unstrained bulk crystals in HSE06, plus any spin–orbit shift from r²SCAN in VASP, lined up by the atoms' potentials in each slab's middle, and followed to the interface along any field there.", "check_against_measurements": {"summary": "The valence offsets were compared with published measurements on 103 pairs, whatever face was measured, and the conduction offsets on 40, many of them derived from measured gaps. They were 0.91 and 0.93 eV off (root mean square). Half of the valence offsets were within 0.38 eV, but 19 missed by over 1 eV, and the worst by 3.9 eV. Sorted afterwards, those with a face that is said to be made neutral by a partly filled plane, or with a warning of a field, did no better than predicting no change, and those with a gap of over 6 eV were about 1.2 eV off. The work and the dipole are unchecked. About a fifth of the library was added after this comparison: most of its magnets, ordered alloys and semimetals, every crystal of over 24 atoms, and those with Pr, Nd or a noble gas.", "properties": {"valence offset": {"bar": "missed, with a mean error in a change of 0.92 eV, against a bar of 0.35 and 1.76 for predicting no change", "least_change_taken_as_resolved": "0.95 eV"}, "conduction offset": {"bar": "missed, with a mean error in a change of 0.70 eV, against a bar of 0.35 and 1.42 for predicting no change", "least_change_taken_as_resolved": "0.95 eV"}}}, "known_limit": "Our DFT code often warns that a k-mesh, which is shifted off Γ, lacks the crystal's symmetry. For 107 bulk crystals with that warning, the HSE06 gaps were within 0.1 eV of VASP's. Its effect on the slabs is untested.", "warnings": ["ScAlN₂ is a small ordered cell, which stands for a crystal whose mixed atoms are usually disordered. Its gap and band edges may differ from a random one's by a few tenths of an eV.", "Nothing tests how far the two crystals would react in time, or whether this interface could be grown. Other faces, endings or oxygen contents can give very different values."], "caution": "Some of these results are doubtful; see the notes after them.", "substrate": {"formula": "InAs", "space_group": "F-43m", "lattice_lengths_A": [6.088, 6.088, 6.088], "face": "(110)", "cells_in_the_ending": 1, "outer_planes_before_relaxing": "InAs, InAs at 2.2 Å", "on_the_relaxed_bare_face": "each element's outermost atom lies at a depth of 0.0 Å for As and 0.7 Å for In", "hse06_gap_eV": 0.29, "r2scan_rvv10_gap_without_spin_orbit_coupling_eV": 0.12, "spin_orbit_coupling_included": true, "bare_ionisation_energy_eV": 5.13, "bare_electron_affinity_eV": 4.84}, "film": {"formula": "ScAlN2", "space_group": "Pmc2_1", "lattice_lengths_A": [3.322, 5.916, 4.934], "face": "(110)", "cells_in_the_ending": 1, "outer_planes_before_relaxing": "ScAlN₂, ScAlN₂ at 1.0 Å, ScAlN₂ at 3.0 Å", "on_the_relaxed_bare_face": "each element's outermost atom lies at a depth of 0.0 Å for Sc, 0.0 Å for N and 0.4 Å for Al", "note": "The lattice lengths are the unstrained crystal's, and the bare levels the strained film's.", "hse06_gap_eV": 4.21, "r2scan_rvv10_gap_without_spin_orbit_coupling_eV": 3.37, "spin_orbit_coupling_included": false, "bare_ionisation_energy_eV": 5.21, "bare_electron_affinity_eV": 1.0}, "fit": "3 cells of ScAlN₂(110) on 4 of InAs(110), with [1-11] along [1-10], in 104.8 Å² and 256 atoms; the film is strained by +3.6% and +0.7% in the plane and −2.8% along its normal", "values": {"valence_offset_eV": -2.02, "conduction_offset_eV": 1.9, "work_of_separation_J_per_m2": 0.83, "shortest_distance_across_A": 1.98, "interface_dipole_eV": -1.95, "alignment": "straddling (type I), with the lower conduction edge in InAs and the higher valence edge in InAs"}, "standard_errors": {}, "definitions": {"valence_offset_eV": "The film's valence edge less the substrate's.", "conduction_offset_eV": "The film's conduction edge less the substrate's.", "work_of_separation_J_per_m2": "The energy to part the interface into two relaxed slabs, with the film still strained.", "shortest_distance_across_A": "The shortest distance between an atom of the substrate and one of the film.", "interface_dipole_eV": "How far joining raises the film's levels against the substrate's, from where a common vacuum level puts them."}, "search": ["the learned potential PET-MAD, with D3's dispersion, relaxed 32 placings, and has a work of separation of 1.08 J/m² for this one", "InAs ends, before relaxing and in one cell of its face, in InAs, InAs at 2.2 Å", "ScAlN₂ ends, before relaxing and in one cell of its face, in ScAlN₂, ScAlN₂ at 1.0 Å, ScAlN₂ at 3.0 Å", "ScAlN₂'s indices are on its ordered cell's axes, and its (110) is the (10-10) face of its parent wurtzite"], "other_endings": [], "bonding": "shortest distance across 1.98 Å (N–As, the film's atom first); contacts within 1.17 times their covalent radii and 0.7 Å of both atoms' shortest: N–As 1.0 per nm² at 1.98 Å, N–In 3.8 per nm² at 2.26–2.36 Å, Al–As 1.9 per nm² at 2.52–2.65 Å, Sc–As 1.9 per nm² at 2.62–2.65 Å, Al–In 1.0 per nm² at 2.83 Å, Sc–In 1.0 per nm² at 3.01 Å", "structure": {"cell_A": [[8.609, 0.0, 0.0], [0.0, 12.175, 0.0], [0.0, 0.0, 56.0]], "symbols": "In As In As In As In As In As In As In As In As In As In As In As In As In As In As In As In As In As In As In As In As In As In As In As In As In As In As In As In As In As In As In As In As In As In As In As In As In As In As In As In As In As In As In As In As N Sc Al N N Al Sc N N Sc Al N N Al Sc N N Sc Al N N Al Sc N N Sc Al N N Al Sc N N Sc Al N N Al Sc N N Sc Al N N Al Sc N N Sc Al N N Al Sc N N Sc Al N N Al Sc N N Sc Al N N Al Sc N N Sc Al N N Al Sc N N Sc Al N N Al Sc N N Sc Al N N Al Sc N N Sc Al N N Al Sc N N Sc Al N N Al Sc N N Sc Al N N Al Sc N N Sc Al N N Al Sc N N Sc Al N N Al Sc N N Sc Al N N Al Sc N N Sc Al N N Al Sc N N Sc Al N N Al Sc N N Sc Al N N Al Sc N", "substrate_atoms": 88, "positions_from_the_learned_potential_A": [[0.0, 0.43, 7.95], [2.16, 1.72, 7.22], [2.16, 3.03, 9.53], [0.01, 4.55, 9.65], [0.0, 0.02, 11.8], [2.16, 1.55, 11.75], [2.15, 3.04, 13.92], [0.0, 4.57, 13.92], [4.3, 6.09, 16.07], [2.15, 1.52, 16.07], [2.15, 3.04, 18.23], [4.3, 4.57, 18.23], [0.0, 0.0, 20.38], [2.15, 1.52, 20.38], [2.15, 3.04, 22.53], [0.0, 4.57, 22.53], [0.02, 0.08, 24.62], [2.21, 1.51, 24.67], [2.17, 2.91, 26.87], [0.11, 4.52, 26.72], [8.24, 11.87, 28.9], [2.02, 1.12, 28.76], [0.0, 6.52, 7.95], [2.16, 7.81, 7.22], [2.16, 9.12, 9.53], [0.01, 10.64, 9.65], [0.0, 6.11, 11.8], [2.16, 7.64, 11.75], [2.15, 9.13, 13.92], [0.0, 10.65, 13.92], [4.3, 12.18, 16.07], [2.15, 7.61, 16.07], [2.15, 9.13, 18.23], [4.3, 10.65, 18.23], [0.0, 6.09, 20.38], [2.15, 7.61, 20.38], [2.15, 9.13, 22.53], [0.0, 10.65, 22.53], [0.06, 6.15, 24.63], [2.19, 7.68, 24.78], [2.12, 9.27, 26.89], [8.5, 10.59, 26.68], [8.4, 5.57, 29.04], [2.01, 7.65, 29.15], [4.31, 0.43, 7.95], [6.46, 1.72, 7.22], [6.47, 3.03, 9.53], [4.31, 4.55, 9.65], [4.31, 0.02, 11.8], [6.46, 1.55, 11.75], [6.46, 3.04, 13.92], [4.3, 4.57, 13.92], [8.61, 6.09, 16.07], [6.46, 1.52, 16.07], [6.46, 3.04, 18.23], [8.61, 4.57, 18.23], [4.3, 0.0, 20.38], [6.46, 1.52, 20.38], [6.46, 3.04, 22.53], [4.3, 4.57, 22.53], [4.3, 12.1, 24.72], [6.42, 1.5, 24.64], [6.47, 3.18, 26.61], [4.25, 4.58, 27.06], [4.54, 0.33, 28.86], [6.63, 1.83, 28.8], [4.31, 6.52, 7.95], [6.46, 7.81, 7.22], [6.47, 9.12, 9.53], [4.31, 10.64, 9.65], [4.31, 6.11, 11.8], [6.46, 7.64, 11.75], [6.46, 9.13, 13.92], [4.3, 10.65, 13.92], [8.61, 12.18, 16.07], [6.46, 7.61, 16.07], [6.46, 9.13, 18.23], [8.61, 10.65, 18.23], [4.3, 6.09, 20.38], [6.46, 7.61, 20.38], [6.46, 9.13, 22.53], [4.3, 10.65, 22.53], [4.21, 5.99, 24.75], [6.39, 7.44, 24.53], [6.44, 9.03, 26.52], [4.39, 10.61, 26.98], [4.44, 6.56, 28.94], [6.74, 7.64, 28.7], [8.13, 1.29, 48.59], [6.94, 11.89, 48.78], [4.07, 1.91, 48.42], [4.99, 3.4, 48.76], [8.07, 10.36, 47.96], [6.93, 8.83, 47.91], [6.78, 2.78, 47.97], [5.17, 0.5, 47.89], [1.01, 0.38, 45.95], [8.31, 10.85, 45.93], [5.44, 0.83, 45.97], [6.41, 2.44, 45.95], [3.79, 1.25, 45.17], [2.62, 11.93, 45.09], [8.2, 1.78, 45.13], [6.55, 11.71, 45.09], [5.3, 3.48, 43.2], [4.0, 1.73, 43.18], [6.83, 12.01, 43.19], [7.84, 1.43, 43.13], [5.21, 0.27, 42.34], [4.04, 10.95, 42.28], [1.01, 0.79, 42.29], [7.96, 10.71, 42.28], [6.67, 2.5, 40.38], [5.38, 0.76, 40.36], [8.21, 11.04, 40.38], [0.61, 0.46, 40.31], [6.58, 11.47, 39.53], [5.41, 9.98, 39.47], [5.26, 3.88, 39.48], [3.6, 1.62, 39.46], [8.05, 1.53, 37.56], [6.75, 11.96, 37.55], [3.84, 1.95, 37.56], [4.85, 3.55, 37.5], [7.96, 10.5, 36.71], [6.79, 9.01, 36.65], [6.63, 2.91, 36.66], [4.97, 0.64, 36.65], [0.88, 0.53, 34.74], [8.2, 10.97, 34.73], [5.29, 0.92, 34.78], [6.26, 2.52, 34.69], [3.69, 1.3, 33.92], [2.48, 12.05, 33.91], [8.05, 1.91, 33.9], [6.42, 11.79, 33.79], [5.25, 3.54, 31.94], [4.02, 1.78, 31.99], [6.76, 12.14, 31.89], [7.79, 1.57, 31.87], [5.05, 0.17, 31.06], [3.92, 11.03, 31.51], [1.16, 1.2, 31.2], [7.82, 10.85, 30.92], [2.39, 5.35, 48.59], [1.2, 3.77, 48.78], [6.94, 5.97, 48.42], [7.86, 7.46, 48.76], [2.33, 2.24, 47.96], [1.19, 0.71, 47.91], [1.04, 6.84, 47.97], [8.04, 4.56, 47.89], [3.88, 4.44, 45.95], [2.57, 2.73, 45.93], [8.31, 4.89, 45.97], [0.67, 6.5, 45.95], [6.66, 5.31, 45.17], [5.49, 3.82, 45.09], [2.46, 5.84, 45.13], [0.81, 3.59, 45.09], [8.17, 7.53, 43.2], [6.87, 5.79, 43.18], [1.09, 3.9, 43.19], [2.1, 5.49, 43.13], [8.07, 4.33, 42.34], [6.91, 2.83, 42.28], [3.88, 4.85, 42.29], [2.22, 2.59, 42.28], [0.93, 6.56, 40.38], [8.25, 4.81, 40.36], [2.47, 2.92, 40.38], [3.48, 4.52, 40.31], [0.84, 3.35, 39.53], [8.28, 1.86, 39.47], [8.13, 7.94, 39.48], [6.47, 5.68, 39.46], [2.31, 5.59, 37.56], [1.01, 3.84, 37.55], [6.71, 6.01, 37.56], [7.72, 7.6, 37.5], [2.22, 2.38, 36.71], [1.05, 0.89, 36.65], [0.89, 6.97, 36.66], [7.84, 4.7, 36.65], [3.74, 4.56, 34.72], [2.42, 2.8, 34.67], [8.07, 5.05, 34.79], [0.48, 6.65, 34.68], [6.49, 5.43, 33.85], [5.36, 3.92, 33.87], [2.3, 5.95, 33.98], [0.55, 3.74, 33.95], [7.86, 7.69, 31.99], [6.56, 5.82, 31.85], [0.84, 4.07, 32.11], [1.85, 5.64, 32.0], [7.96, 4.47, 30.93], [6.84, 2.95, 31.04], [3.54, 4.65, 31.24], [2.24, 2.86, 31.7], [5.26, 9.41, 48.59], [4.07, 7.83, 48.78], [1.2, 10.03, 48.42], [2.12, 11.52, 48.76], [5.2, 6.3, 47.96], [4.06, 4.77, 47.91], [3.91, 10.9, 47.97], [2.3, 8.62, 47.89], [6.75, 8.5, 45.95], [5.44, 6.79, 45.93], [2.57, 8.95, 45.97], [3.54, 10.56, 45.95], [0.92, 9.37, 45.17], [8.36, 7.87, 45.09], [5.33, 9.9, 45.13], [3.68, 7.65, 45.09], [2.43, 11.59, 43.2], [1.13, 9.85, 43.18], [3.96, 7.95, 43.19], [4.97, 9.55, 43.13], [2.34, 8.38, 42.34], [1.17, 6.89, 42.28], [6.75, 8.91, 42.29], [5.09, 6.65, 42.28], [3.8, 10.62, 40.38], [2.51, 8.87, 40.36], [5.34, 6.98, 40.38], [6.34, 8.58, 40.31], [3.71, 7.41, 39.53], [2.54, 5.92, 39.47], [2.39, 12.0, 39.48], [0.73, 9.73, 39.46], [5.18, 9.65, 37.56], [3.88, 7.9, 37.55], [0.97, 10.07, 37.56], [1.98, 11.66, 37.5], [5.09, 6.44, 36.71], [3.92, 4.95, 36.65], [3.76, 11.02, 36.66], [2.1, 8.76, 36.65], [6.57, 8.63, 34.77], [5.28, 6.87, 34.74], [2.36, 9.06, 34.75], [3.43, 10.63, 34.66], [0.77, 9.5, 33.8], [8.15, 8.04, 33.88], [5.23, 9.96, 33.88], [3.47, 7.74, 33.85], [2.27, 11.69, 32.0], [0.98, 10.03, 31.81], [3.75, 7.92, 31.96], [4.81, 9.48, 31.84], [2.14, 8.4, 30.96], [0.91, 7.07, 31.47], [6.66, 9.07, 30.93], [4.65, 6.44, 31.2]], "relaxed_positions_A": [[0.0, 0.43, 7.95], [2.16, 1.72, 7.22], [2.16, 3.03, 9.53], [0.01, 4.55, 9.65], [0.0, 0.02, 11.8], [2.16, 1.55, 11.75], [2.15, 3.04, 13.92], [0.0, 4.57, 13.92], [4.3, 6.09, 16.07], [2.15, 1.52, 16.07], [2.15, 3.04, 18.23], [4.3, 4.57, 18.23], [0.0, 0.0, 20.38], [2.15, 1.52, 20.38], [2.15, 3.04, 22.53], [0.0, 4.57, 22.53], [0.03, 0.07, 24.64], [2.22, 1.5, 24.66], [2.18, 2.91, 26.87], [0.13, 4.55, 26.75], [8.21, 11.82, 28.91], [2.02, 1.09, 28.77], [0.0, 6.52, 7.95], [2.16, 7.81, 7.22], [2.16, 9.12, 9.53], [0.01, 10.64, 9.65], [0.0, 6.11, 11.8], [2.16, 7.64, 11.75], [2.15, 9.13, 13.92], [0.0, 10.65, 13.92], [4.3, 12.18, 16.07], [2.15, 7.61, 16.07], [2.15, 9.13, 18.23], [4.3, 10.65, 18.23], [0.0, 6.09, 20.38], [2.15, 7.61, 20.38], [2.15, 9.13, 22.53], [0.0, 10.65, 22.53], [0.11, 6.17, 24.66], [2.22, 7.73, 24.81], [2.21, 9.36, 27.0], [8.52, 10.58, 26.67], [8.54, 5.55, 29.16], [2.12, 7.72, 29.17], [4.31, 0.43, 7.95], [6.46, 1.72, 7.22], [6.47, 3.03, 9.53], [4.31, 4.55, 9.65], [4.31, 0.02, 11.8], [6.46, 1.55, 11.75], [6.46, 3.04, 13.92], [4.3, 4.57, 13.92], [8.61, 6.09, 16.07], [6.46, 1.52, 16.07], [6.46, 3.04, 18.23], [8.61, 4.57, 18.23], [4.3, 0.0, 20.38], [6.46, 1.52, 20.38], [6.46, 3.04, 22.53], [4.3, 4.57, 22.53], [4.34, 12.12, 24.72], [6.45, 1.52, 24.64], [6.5, 3.21, 26.63], [4.27, 4.58, 27.01], [4.57, 0.38, 28.9], [6.68, 1.86, 28.85], [4.31, 6.52, 7.95], [6.46, 7.81, 7.22], [6.47, 9.12, 9.53], [4.31, 10.64, 9.65], [4.31, 6.11, 11.8], [6.46, 7.64, 11.75], [6.46, 9.13, 13.92], [4.3, 10.65, 13.92], [8.61, 12.18, 16.07], [6.46, 7.61, 16.07], [6.46, 9.13, 18.23], [8.61, 10.65, 18.23], [4.3, 6.09, 20.38], [6.46, 7.61, 20.38], [6.46, 9.13, 22.53], [4.3, 10.65, 22.53], [4.21, 5.99, 24.75], [6.42, 7.43, 24.53], [6.47, 8.98, 26.57], [4.49, 10.69, 26.96], [4.49, 6.44, 29.04], [6.77, 7.6, 28.75], [8.1, 1.29, 48.65], [6.91, 11.88, 48.84], [4.04, 1.9, 48.47], [4.96, 3.39, 48.81], [8.04, 10.35, 48.01], [6.89, 8.82, 47.96], [6.75, 2.78, 48.03], [5.14, 0.5, 47.94], [0.98, 0.37, 46.01], [8.27, 10.84, 45.99], [5.4, 0.83, 46.02], [6.38, 2.43, 46.01], [3.76, 1.25, 45.22], [2.59, 11.92, 45.14], [8.17, 1.77, 45.18], [6.52, 11.7, 45.15], [5.27, 3.47, 43.25], [3.97, 1.72, 43.24], [6.8, 12.0, 43.25], [7.81, 1.42, 43.19], [5.17, 0.26, 42.4], [4.0, 10.94, 42.34], [0.98, 0.79, 42.35], [7.93, 10.7, 42.33], [6.64, 2.49, 40.44], [5.35, 0.75, 40.42], [8.18, 11.03, 40.43], [0.57, 0.45, 40.37], [6.55, 11.46, 39.58], [5.38, 9.97, 39.52], [5.23, 3.87, 39.53], [3.56, 1.61, 39.52], [8.02, 1.52, 37.62], [6.72, 11.95, 37.6], [3.81, 1.94, 37.62], [4.82, 3.54, 37.55], [7.93, 10.49, 36.77], [6.76, 9.0, 36.71], [6.6, 2.9, 36.72], [4.94, 0.64, 36.7], [0.84, 0.51, 34.81], [8.16, 10.95, 34.77], [5.26, 0.91, 34.82], [6.24, 2.51, 34.76], [3.67, 1.3, 33.98], [2.44, 12.05, 33.95], [8.03, 1.9, 33.95], [6.38, 11.76, 33.86], [5.19, 3.5, 32.01], [3.95, 1.77, 32.01], [6.7, 12.11, 31.93], [7.73, 1.52, 31.95], [5.01, 0.15, 31.1], [3.86, 11.02, 31.51], [1.09, 1.19, 31.22], [7.77, 10.8, 30.99], [2.36, 5.34, 48.65], [1.17, 3.77, 48.84], [6.91, 5.96, 48.47], [7.83, 7.45, 48.81], [2.3, 2.23, 48.01], [1.15, 0.71, 47.96], [1.01, 6.83, 48.03], [8.01, 4.55, 47.94], [3.85, 4.43, 46.01], [2.53, 2.72, 45.99], [8.27, 4.88, 46.02], [0.64, 6.49, 46.01], [6.63, 5.3, 45.22], [5.46, 3.81, 45.14], [2.43, 5.83, 45.18], [0.78, 3.58, 45.15], [8.14, 7.53, 43.25], [6.84, 5.78, 43.24], [1.06, 3.89, 43.25], [2.07, 5.48, 43.19], [8.04, 4.32, 42.4], [6.87, 2.83, 42.34], [3.85, 4.84, 42.35], [2.19, 2.58, 42.33], [0.9, 6.55, 40.44], [8.22, 4.81, 40.42], [2.44, 2.91, 40.43], [3.44, 4.51, 40.37], [0.81, 3.34, 39.58], [8.25, 1.85, 39.52], [8.1, 7.93, 39.53], [6.43, 5.67, 39.52], [2.28, 5.58, 37.62], [0.98, 3.83, 37.6], [6.68, 6.0, 37.62], [7.69, 7.6, 37.55], [2.19, 2.37, 36.77], [1.02, 0.88, 36.71], [0.86, 6.96, 36.72], [7.81, 4.69, 36.7], [3.71, 4.55, 34.79], [2.4, 2.8, 34.7], [8.06, 5.05, 34.85], [0.46, 6.65, 34.76], [6.47, 5.41, 33.93], [5.33, 3.91, 33.91], [2.27, 5.95, 34.03], [0.54, 3.73, 34.05], [7.85, 7.68, 32.05], [6.57, 5.8, 31.91], [0.81, 4.07, 32.19], [1.82, 5.64, 32.08], [7.93, 4.39, 31.08], [6.8, 2.92, 31.13], [3.53, 4.71, 31.31], [2.17, 2.82, 31.81], [5.23, 9.4, 48.65], [4.04, 7.82, 48.84], [1.17, 10.02, 48.47], [2.09, 11.51, 48.81], [5.17, 6.29, 48.01], [4.02, 4.76, 47.96], [3.88, 10.89, 48.03], [2.27, 8.61, 47.94], [6.72, 8.49, 46.01], [5.4, 6.78, 45.99], [2.53, 8.94, 46.02], [3.51, 10.55, 46.01], [0.89, 9.36, 45.22], [8.33, 7.87, 45.14], [5.3, 9.89, 45.18], [3.65, 7.64, 45.15], [2.4, 11.58, 43.25], [1.1, 9.84, 43.24], [3.93, 7.94, 43.25], [4.94, 9.54, 43.19], [2.3, 8.38, 42.4], [1.13, 6.88, 42.34], [6.72, 8.9, 42.35], [5.06, 6.64, 42.33], [3.77, 10.61, 40.44], [2.48, 8.86, 40.42], [5.31, 6.97, 40.43], [6.31, 8.57, 40.37], [3.68, 7.4, 39.58], [2.51, 5.91, 39.52], [2.36, 11.99, 39.53], [0.69, 9.73, 39.52], [5.15, 9.64, 37.62], [3.85, 7.89, 37.6], [0.94, 10.06, 37.62], [1.95, 11.65, 37.55], [5.06, 6.43, 36.77], [3.89, 4.94, 36.71], [3.73, 11.02, 36.72], [2.07, 8.75, 36.7], [6.54, 8.61, 34.83], [5.24, 6.84, 34.76], [2.33, 9.07, 34.81], [3.39, 10.64, 34.73], [0.74, 9.5, 33.86], [8.13, 8.03, 33.91], [5.18, 9.94, 33.93], [3.43, 7.76, 33.95], [2.22, 11.69, 32.05], [0.92, 10.0, 31.85], [3.71, 7.93, 32.04], [4.77, 9.5, 31.92], [2.11, 8.4, 31.03], [0.86, 7.02, 31.39], [6.61, 9.02, 30.97], [4.66, 6.46, 31.4]], "largest_force_eV_per_A": 0.053}, "notes_on_the_results": {"warnings": ["r²SCAN all but closes InAs's gap, so its edges are less sure.", "The joined cell has next to no gap in r²SCAN, so the offsets depend on how the states there are filled."]}, "run_times": ["structure search with the learned potential PET-MAD and D3 (256 atoms): 421 s on 16 vCPUs (Intel Xeon).", "r²SCAN+rVV10 potentials and edges of a bulk crystal in our DFT code, 2 runs (2 to 8 atoms): 4 s each on 16 vCPUs (AMD EPYC).", "HSE06 band edges of a bulk crystal in our DFT code, 2 runs (2 to 8 atoms): 5 to 6 s each on 16 vCPUs (AMD EPYC).", "r²SCAN+rVV10 relaxation of a slab in our DFT code, 3 runs (88 to 256 atoms): 150 to 967 s each on 16 vCPUs (AMD EPYC, Intel Xeon).", "r²SCAN+rVV10 single point of a slab in our DFT code, 3 runs (88 to 256 atoms): 71 to 440 s each on 16 vCPUs (AMD EPYC)."]}